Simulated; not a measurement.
{"material": "P2₁/c Ca₃WO₆(10-1) on C2/m Gd₃BiO₃(100)", "family": "junctions of semiconductors and insulators", "design": {"substrate": "Gd3BiO3", "film": "Ca3WO6", "fit": 1}, "method": "One abrupt interface between two stoichiometric slabs in vacuum, at 0 K, with the film strained to the substrate. Indices are on the axes of each space group's standard setting. Each crystal was relaxed beforehand in r²SCAN+rVV10 in VASP. The learned potential PET-MAD ranked its faces and endings, and with D3 chose the arrangement, and but for magnetic metals and some other magnets set the film's thinning and inner displacements and each slab's far face, which DFT holds as they are. r²SCAN+rVV10 in our DFT code (PAW, 480 eV, dipole correction) relaxed up to 6 Å on each side of the interface, and the same atoms of each slab alone, for up to three pairs of endings. The values are those of the pair with the highest work of separation less the cost of its two cuts, which is the potential's less what the bare slabs gain in DFT. Band edges are those of the unstrained bulk crystals in HSE06, plus any spin–orbit shift from r²SCAN in VASP, lined up by the atoms' potentials in each slab's middle, and followed to the interface along any field there.", "check_against_measurements": {"summary": "The valence offsets were compared with published measurements on 103 pairs, whatever face was measured, and the conduction offsets on 40, many of them derived from measured gaps. They were 0.91 and 0.93 eV off (root mean square). Half of the valence offsets were within 0.38 eV, but 19 missed by over 1 eV, and the worst by 3.9 eV. Sorted afterwards, those with a face that is said to be made neutral by a partly filled plane, or with a warning of a field, did no better than predicting no change, and those with a gap of over 6 eV were about 1.2 eV off. The work and the dipole are unchecked. About a fifth of the library was added after this comparison: most of its magnets, ordered alloys and semimetals, every crystal of over 24 atoms, and those with Pr, Nd or a noble gas.", "properties": {"valence offset": {"bar": "missed, with a mean error in a change of 0.92 eV, against a bar of 0.35 and 1.76 for predicting no change", "least_change_taken_as_resolved": "0.95 eV"}, "conduction offset": {"bar": "missed, with a mean error in a change of 0.70 eV, against a bar of 0.35 and 1.42 for predicting no change", "least_change_taken_as_resolved": "0.95 eV"}}}, "known_limit": "Where our DFT code holds a lanthanide's 4f shell in the core, it uses pslibrary's PAW files with an added f projector. That projector was set by agreement with VASP, so a repeat in VASP isn't wholly independent.", "warnings": ["Spin–orbit coupling may close or invert Gd₃BiO₃'s gap, which these edges don't allow for, so they may be out by a few tenths of an eV.", "The 4f electrons of Gd are held in the core, as for a trivalent atom, by pslibrary's PAW files with an added f projector that was set by agreement with VASP.", "Nothing tests how far the two crystals would react in time, or whether this interface could be grown. Other faces, endings or oxygen contents can give very different values."], "caution": "Some of these results are doubtful; see the notes after them.", "substrate": {"formula": "Gd3BiO3", "space_group": "C2/m", "lattice_lengths_A": [13.196, 3.935, 11.794], "face": "(100)", "cells_in_the_ending": 1, "outer_planes_before_relaxing": "O, Gd₂Bi at 0.7 Å, GdO at 1.1 Å, O at 1.5 Å", "on_the_relaxed_bare_face": "each element's outermost atom lies at a depth of 0.0 Å for O, 0.4 Å for Bi and 0.6 Å for Gd", "hse06_gap_eV": 0.62, "r2scan_rvv10_gap_without_spin_orbit_coupling_eV": 0.48, "spin_orbit_coupling_included": true, "bare_ionisation_energy_eV": 2.58, "bare_electron_affinity_eV": 1.96}, "film": {"formula": "Ca3WO6", "space_group": "P2_1/c", "lattice_lengths_A": [5.518, 5.811, 9.664], "face": "(10-1)", "cells_in_the_ending": 1, "outer_planes_before_relaxing": "O₂, O at 0.5 Å, Ca₃W at 1.2 Å, O₂ at 2.0 Å", "on_the_relaxed_bare_face": "each element's outermost atom lies at a depth of 0.0 Å for O, 0.6 Å for Ca and 1.0 Å for W", "note": "The lattice lengths are the unstrained crystal's, and the bare levels the strained film's.", "hse06_gap_eV": 4.62, "r2scan_rvv10_gap_without_spin_orbit_coupling_eV": 3.63, "spin_orbit_coupling_included": true, "bare_ionisation_energy_eV": 7.18, "bare_electron_affinity_eV": 2.56}, "fit": "2 cells of Ca₃WO₆(10-1) on 2 of Gd₃BiO₃(100), with [101] along [010], in 92.8 Å² and 252 atoms; the film is strained by +1.5% and −1.2% in the plane and −0.1% along its normal", "values": {"valence_offset_eV": -4.4, "conduction_offset_eV": -0.4, "work_of_separation_J_per_m2": 1.75, "shortest_distance_across_A": 2.03, "interface_dipole_eV": 0.2, "alignment": "staggered (type II), with the lower conduction edge in Ca₃WO₆ and the higher valence edge in Gd₃BiO₃"}, "standard_errors": {"valence_offset_eV": 0.05, "conduction_offset_eV": 0.05, "interface_dipole_eV": 0.05}, "definitions": {"valence_offset_eV": "The film's valence edge less the substrate's.", "conduction_offset_eV": "The film's conduction edge less the substrate's.", "work_of_separation_J_per_m2": "The energy to part the interface into two relaxed slabs, with the film still strained.", "shortest_distance_across_A": "The shortest distance between an atom of the substrate and one of the film.", "interface_dipole_eV": "How far joining raises the film's levels against the substrate's, from where a common vacuum level puts them.", "standard_errors": "Rough allowances for tied endings, a field in a slab, charge in r²SCAN's bands or a semimetal's gap on the k-mesh. They aren't statistical, and leave out the method's own error."}, "search": ["the learned potential PET-MAD, with D3's dispersion, relaxed 32 placings of 2 pairs of endings, and has a work of separation of 1.92 J/m² for this one", "Gd₃BiO₃ ends, before relaxing and in one cell of its face, in O, Gd₂Bi at 0.7 Å, GdO at 1.1 Å, O at 1.5 Å", "Ca₃WO₆ ends, before relaxing and in one cell of its face, in O₂, O at 0.5 Å, Ca₃W at 1.2 Å, O₂ at 2.0 Å", "the potential has no spin, and was given Y in place of Gd"], "other_endings": ["in the same DFT with Ca₃WO₆ ending in O, O₂ at 0.8 Å, Ca₃W at 1.6 Å, O₂ at 2.3 Å (the cut goes through a plane of O₂, and leaves it partly filled, with O), which ranks 0.22 J/m² behind: valence offset −4.71 eV, conduction offset −0.71 eV, dipole +0.25 eV and work of separation 1.65 J/m², with a bare ionisation energy of 7.54 eV for Ca₃WO₆ and O–Gd nearest across (its joined cell's furthest atom, of O, moved 1.08 Å; less sure, for a field in a slab, charge in r²SCAN's own bands, states deep in a bare slab's gap and a rearranged bare slab)"], "bonding": "shortest distance across 2.03 Å (W–O, the film's atom first); contacts within 1.17 times their covalent radii and 0.7 Å of both atoms' shortest: W–O 1.1 per nm² at 2.03 Å, O–Gd 5.4 per nm² at 2.13–2.36 Å, Ca–O 1.1 per nm² at 2.39 Å, Ca–Bi 3.2 per nm² at 3.32–3.46 Å", "structure": {"cell_A": [[7.869, 0.0, 0.0], [0.0, 11.794, 0.0], [0.0, 0.0, 56.0]], "symbols": "O Bi Gd Gd Gd O O O O Gd Gd Gd Bi O O Bi Gd Gd Gd O O O O Gd Gd Gd Bi O O Bi Gd Gd Gd O O O O Gd Gd Gd Bi O O Bi Gd Gd Gd O O O O Gd Gd Gd Bi O O Bi Gd Gd Gd O O O O Gd Gd Gd Bi O O Bi Gd Gd Gd O O O O Gd Gd Gd Bi O O Bi Gd Gd Gd O O O O Gd Gd Gd Bi O O Bi Gd Gd Gd O O O O Gd Gd Gd Bi O O O O Ca Ca W Ca O O O O O O Ca Ca W Ca O O O O O O Ca Ca W Ca O O O O O O Ca Ca W Ca O O O O O O Ca Ca W Ca O O O O O O Ca Ca W Ca O O O O O O Ca Ca W Ca O O O O O O Ca Ca W Ca O O O O O O Ca Ca W Ca O O O O O O Ca Ca W Ca O O O O O O Ca Ca W Ca O O O O O O Ca Ca W Ca O O O O O O Ca Ca W Ca O O O O O O Ca Ca W Ca O O O", "substrate_atoms": 112, "positions_from_the_learned_potential_A": [[3.93, 2.96, 7.39], [1.96, 8.06, 7.61], [7.87, 5.14, 8.02], [7.87, 10.63, 8.07], [1.97, 2.32, 8.2], [1.96, 11.75, 8.35], [1.97, 4.48, 8.72], [3.93, 5.83, 10.12], [7.87, 10.35, 10.27], [7.87, 7.99, 10.43], [1.96, 11.49, 10.76], [1.97, 5.07, 10.91], [0.0, 2.2, 10.89], [1.97, 7.56, 11.49], [1.97, 11.38, 12.96], [3.93, 4.95, 13.62], [1.97, 2.1, 13.63], [1.97, 7.51, 13.72], [0.0, 10.92, 14.0], [3.93, 8.6, 14.09], [0.0, 1.31, 14.42], [1.97, 2.69, 15.83], [1.97, 7.19, 16.16], [1.97, 4.87, 16.25], [3.93, 8.28, 16.53], [3.93, 1.89, 16.62], [1.97, 10.84, 16.63], [0.0, 4.41, 17.29], [3.93, 8.22, 18.75], [1.97, 1.79, 19.41], [0.0, 10.74, 19.43], [0.0, 4.35, 19.52], [1.97, 7.76, 19.79], [1.97, 5.45, 19.88], [1.97, 9.94, 20.22], [3.93, 11.33, 21.62], [0.0, 4.03, 21.96], [0.0, 1.71, 22.04], [1.97, 5.12, 22.32], [1.97, 10.53, 22.41], [0.0, 7.68, 22.43], [1.97, 1.25, 23.08], [1.97, 5.09, 24.54], [3.95, 10.36, 25.19], [1.96, 7.52, 25.26], [1.99, 1.21, 25.27], [7.85, 4.56, 25.57], [3.94, 2.32, 25.56], [7.85, 6.73, 25.99], [1.87, 8.18, 27.5], [1.98, 0.86, 27.51], [1.95, 10.42, 27.85], [3.92, 1.92, 28.06], [3.93, 7.63, 28.14], [1.95, 4.47, 28.26], [0.21, 10.16, 29.23], [7.87, 2.96, 7.39], [5.9, 8.06, 7.61], [3.93, 5.14, 8.02], [3.93, 10.63, 8.07], [5.9, 2.32, 8.2], [5.9, 11.75, 8.35], [5.9, 4.48, 8.72], [7.87, 5.83, 10.12], [3.93, 10.35, 10.27], [3.93, 7.99, 10.43], [5.9, 11.49, 10.76], [5.9, 5.07, 10.91], [3.93, 2.2, 10.89], [5.9, 7.56, 11.49], [5.9, 11.38, 12.96], [7.87, 4.95, 13.62], [5.9, 2.1, 13.63], [5.9, 7.51, 13.72], [3.93, 10.92, 14.0], [7.87, 8.6, 14.09], [3.93, 1.31, 14.42], [5.9, 2.69, 15.83], [5.9, 7.19, 16.16], [5.9, 4.87, 16.25], [7.87, 8.28, 16.53], [7.87, 1.89, 16.62], [5.9, 10.84, 16.63], [3.93, 4.41, 17.29], [7.87, 8.22, 18.75], [5.9, 1.79, 19.41], [3.93, 10.74, 19.43], [3.93, 4.35, 19.52], [5.9, 7.76, 19.79], [5.9, 5.45, 19.88], [5.9, 9.94, 20.22], [7.87, 11.33, 21.62], [3.93, 4.03, 21.96], [3.93, 1.71, 22.04], [5.9, 5.12, 22.32], [5.9, 10.53, 22.41], [3.93, 7.68, 22.43], [5.9, 1.25, 23.08], [5.91, 5.08, 24.52], [7.85, 10.38, 25.22], [5.92, 7.57, 25.28], [5.89, 1.19, 25.29], [3.96, 4.61, 25.59], [0.01, 2.28, 25.63], [3.96, 6.79, 26.0], [6.03, 8.25, 27.66], [5.92, 0.86, 27.57], [5.96, 10.47, 28.2], [0.03, 1.85, 28.04], [0.02, 7.17, 28.17], [5.91, 4.42, 28.29], [3.85, 9.98, 28.85], [3.93, 8.87, 48.61], [7.76, 9.47, 48.36], [1.56, 11.57, 48.44], [5.83, 8.09, 47.84], [3.78, 10.9, 47.92], [7.83, 11.15, 47.62], [1.97, 8.05, 47.98], [6.08, 5.72, 48.03], [0.17, 7.03, 46.79], [3.41, 7.07, 46.37], [0.07, 10.47, 45.92], [3.18, 9.87, 45.87], [5.56, 8.7, 45.63], [1.89, 5.74, 44.97], [7.75, 8.33, 44.96], [3.78, 8.3, 44.97], [5.8, 10.88, 44.68], [2.02, 7.98, 44.27], [4.42, 6.73, 43.97], [7.35, 6.42, 43.72], [4.22, 9.34, 43.36], [7.2, 9.66, 43.09], [1.68, 10.94, 42.82], [5.76, 7.96, 42.27], [3.83, 11.27, 42.18], [7.77, 11.27, 42.18], [1.91, 8.68, 42.09], [5.99, 5.71, 41.53], [0.47, 6.99, 41.26], [3.45, 7.3, 41.0], [0.3, 10.25, 40.6], [3.28, 9.94, 40.33], [5.63, 8.65, 40.07], [1.83, 5.74, 39.51], [7.78, 8.32, 39.42], [3.85, 8.32, 39.42], [5.87, 10.91, 39.33], [2.07, 7.99, 38.78], [4.43, 6.71, 38.51], [7.4, 6.4, 38.24], [4.25, 9.34, 37.85], [7.24, 9.66, 37.58], [1.71, 10.94, 37.31], [5.79, 7.96, 36.76], [3.87, 11.27, 36.67], [7.8, 11.27, 36.67], [1.95, 8.68, 36.58], [6.02, 5.71, 36.02], [0.5, 6.99, 35.75], [3.49, 7.3, 35.48], [0.31, 10.28, 35.04], [3.28, 9.96, 34.85], [5.65, 8.68, 34.52], [1.96, 5.75, 34.11], [7.81, 8.34, 33.98], [3.85, 8.36, 33.94], [5.89, 10.93, 33.84], [2.06, 8.04, 33.31], [4.37, 6.76, 33.04], [7.65, 6.17, 33.17], [4.22, 9.42, 32.36], [7.29, 9.58, 31.94], [1.72, 10.85, 31.45], [5.64, 7.93, 31.37], [3.88, 11.26, 30.96], [7.78, 11.18, 31.04], [2.03, 8.48, 31.13], [6.03, 5.62, 31.26], [0.28, 6.94, 30.43], [3.77, 7.37, 30.22], [3.93, 2.98, 48.61], [7.76, 3.57, 48.36], [1.56, 5.67, 48.44], [5.83, 2.19, 47.84], [3.78, 5.0, 47.92], [7.83, 5.25, 47.62], [1.97, 2.15, 47.98], [6.08, 11.62, 48.03], [0.17, 1.14, 46.79], [3.41, 1.17, 46.37], [0.07, 4.57, 45.92], [3.18, 3.97, 45.87], [5.56, 2.81, 45.63], [1.89, 11.64, 44.97], [7.75, 2.43, 44.96], [3.78, 2.41, 44.97], [5.8, 4.98, 44.68], [2.02, 2.09, 44.27], [4.42, 0.83, 43.97], [7.35, 0.53, 43.72], [4.22, 3.45, 43.36], [7.2, 3.76, 43.09], [1.68, 5.05, 42.82], [5.76, 2.07, 42.27], [3.83, 5.38, 42.18], [7.77, 5.37, 42.18], [1.91, 2.79, 42.09], [5.99, 11.6, 41.53], [0.47, 1.09, 41.26], [3.45, 1.41, 41.0], [0.3, 4.35, 40.6], [3.28, 4.04, 40.33], [5.63, 2.75, 40.07], [1.83, 11.63, 39.51], [7.78, 2.42, 39.42], [3.85, 2.43, 39.42], [5.87, 5.01, 39.33], [2.07, 2.1, 38.78], [4.43, 0.82, 38.51], [7.4, 0.5, 38.24], [4.25, 3.45, 37.85], [7.24, 3.76, 37.58], [1.71, 5.05, 37.31], [5.79, 2.07, 36.76], [3.87, 5.38, 36.67], [7.8, 5.37, 36.67], [1.95, 2.79, 36.58], [6.02, 11.6, 36.02], [0.5, 1.09, 35.75], [3.49, 1.41, 35.48], [0.4, 4.3, 35.13], [3.42, 4.04, 34.77], [5.7, 2.69, 34.48], [1.88, 11.57, 33.95], [7.85, 2.43, 33.92], [3.91, 2.36, 33.89], [5.62, 5.0, 33.87], [2.11, 2.01, 33.26], [4.46, 0.76, 32.95], [7.43, 0.42, 32.57], [4.3, 3.42, 32.32], [7.56, 3.57, 31.78], [1.81, 5.07, 31.83], [5.79, 2.06, 31.16], [3.86, 5.27, 30.95], [7.84, 5.42, 31.54], [1.93, 2.58, 31.1], [6.02, 11.35, 30.31], [0.29, 1.09, 30.09], [3.76, 1.55, 30.11]], "relaxed_positions_A": [[3.93, 2.96, 7.39], [1.96, 8.06, 7.61], [7.87, 5.14, 8.02], [7.87, 10.63, 8.07], [1.97, 2.32, 8.2], [1.96, 11.75, 8.35], [1.97, 4.48, 8.72], [3.93, 5.83, 10.12], [7.87, 10.35, 10.27], [7.87, 7.99, 10.43], [1.96, 11.49, 10.76], [1.97, 5.07, 10.91], [0.0, 2.2, 10.89], [1.97, 7.56, 11.49], [1.97, 11.38, 12.96], [3.93, 4.95, 13.62], [1.97, 2.1, 13.63], [1.97, 7.51, 13.72], [0.0, 10.92, 14.0], [3.93, 8.6, 14.09], [0.0, 1.31, 14.42], [1.97, 2.69, 15.83], [1.97, 7.19, 16.16], [1.97, 4.87, 16.25], [3.93, 8.28, 16.53], [3.93, 1.89, 16.62], [1.97, 10.84, 16.63], [0.0, 4.41, 17.29], [3.93, 8.22, 18.75], [1.97, 1.79, 19.41], [0.0, 10.74, 19.43], [0.0, 4.35, 19.52], [1.97, 7.76, 19.79], [1.97, 5.45, 19.88], [1.97, 9.94, 20.22], [3.93, 11.33, 21.62], [0.0, 4.03, 21.96], [0.0, 1.71, 22.04], [1.97, 5.12, 22.32], [1.97, 10.53, 22.41], [0.0, 7.68, 22.43], [1.97, 1.25, 23.08], [1.96, 5.1, 24.55], [3.97, 10.39, 25.26], [1.95, 7.61, 25.23], [1.98, 1.19, 25.3], [7.86, 4.59, 25.56], [3.93, 2.32, 25.58], [7.85, 6.78, 25.99], [1.87, 8.21, 27.52], [1.97, 0.91, 27.58], [1.96, 10.45, 27.86], [3.92, 2.0, 28.1], [3.93, 7.55, 28.15], [1.95, 4.52, 28.27], [0.22, 10.13, 29.34], [7.87, 2.96, 7.39], [5.9, 8.06, 7.61], [3.93, 5.14, 8.02], [3.93, 10.63, 8.07], [5.9, 2.32, 8.2], [5.9, 11.75, 8.35], [5.9, 4.48, 8.72], [7.87, 5.83, 10.12], [3.93, 10.35, 10.27], [3.93, 7.99, 10.43], [5.9, 11.49, 10.76], [5.9, 5.07, 10.91], [3.93, 2.2, 10.89], [5.9, 7.56, 11.49], [5.9, 11.38, 12.96], [7.87, 4.95, 13.62], [5.9, 2.1, 13.63], [5.9, 7.51, 13.72], [3.93, 10.92, 14.0], [7.87, 8.6, 14.09], [3.93, 1.31, 14.42], [5.9, 2.69, 15.83], [5.9, 7.19, 16.16], [5.9, 4.87, 16.25], [7.87, 8.28, 16.53], [7.87, 1.89, 16.62], [5.9, 10.84, 16.63], [3.93, 4.41, 17.29], [7.87, 8.22, 18.75], [5.9, 1.79, 19.41], [3.93, 10.74, 19.43], [3.93, 4.35, 19.52], [5.9, 7.76, 19.79], [5.9, 5.45, 19.88], [5.9, 9.94, 20.22], [7.87, 11.33, 21.62], [3.93, 4.03, 21.96], [3.93, 1.71, 22.04], [5.9, 5.12, 22.32], [5.9, 10.53, 22.41], [3.93, 7.68, 22.43], [5.9, 1.25, 23.08], [5.9, 5.07, 24.53], [7.85, 10.4, 25.26], [5.92, 7.66, 25.24], [5.89, 1.17, 25.33], [3.95, 4.63, 25.58], [0.0, 2.29, 25.68], [3.95, 6.83, 25.97], [6.01, 8.27, 27.7], [5.91, 0.93, 27.66], [5.92, 10.5, 28.2], [0.02, 1.96, 28.07], [0.02, 7.18, 28.19], [5.9, 4.52, 28.26], [3.83, 9.99, 28.96], [3.93, 8.85, 48.63], [7.77, 9.44, 48.39], [1.56, 11.54, 48.46], [5.83, 8.06, 47.87], [3.79, 10.87, 47.95], [7.83, 11.12, 47.64], [1.97, 8.02, 48.01], [6.09, 5.69, 48.05], [0.17, 7.01, 46.82], [3.42, 7.04, 46.4], [0.08, 10.44, 45.94], [3.18, 9.84, 45.9], [5.56, 8.68, 45.66], [1.9, 5.71, 45.0], [7.76, 8.3, 44.99], [3.79, 8.28, 45.0], [5.8, 10.85, 44.71], [2.03, 7.96, 44.3], [4.43, 6.7, 43.99], [7.36, 6.4, 43.74], [4.22, 9.32, 43.38], [7.21, 9.63, 43.12], [1.69, 10.92, 42.84], [5.76, 7.94, 42.29], [3.84, 11.25, 42.2], [7.77, 11.24, 42.2], [1.92, 8.66, 42.11], [6.0, 5.68, 41.56], [0.47, 6.96, 41.29], [3.46, 7.28, 41.02], [0.31, 10.22, 40.63], [3.28, 9.91, 40.36], [5.64, 8.62, 40.09], [1.84, 5.71, 39.53], [7.79, 8.29, 39.45], [3.86, 8.3, 39.45], [5.88, 10.88, 39.36], [2.08, 7.97, 38.8], [4.43, 6.69, 38.53], [7.41, 6.37, 38.27], [4.26, 9.32, 37.87], [7.24, 9.63, 37.61], [1.72, 10.92, 37.33], [5.8, 7.94, 36.78], [3.87, 11.25, 36.69], [7.81, 11.24, 36.69], [1.95, 8.66, 36.6], [6.03, 5.68, 36.05], [0.51, 6.96, 35.78], [3.49, 7.28, 35.51], [0.32, 10.23, 35.09], [3.26, 9.93, 34.91], [5.66, 8.67, 34.59], [1.97, 5.72, 34.09], [7.81, 8.3, 33.98], [3.87, 8.35, 33.96], [5.91, 10.9, 33.82], [2.07, 8.03, 33.32], [4.4, 6.75, 33.08], [7.68, 6.14, 33.17], [4.25, 9.42, 32.42], [7.27, 9.58, 32.02], [1.72, 10.84, 31.56], [5.64, 7.91, 31.34], [3.86, 11.27, 30.98], [7.78, 11.16, 31.06], [2.02, 8.49, 31.13], [6.02, 5.57, 31.32], [0.25, 6.96, 30.49], [3.75, 7.35, 30.29], [3.93, 2.95, 48.63], [7.77, 3.54, 48.39], [1.56, 5.64, 48.46], [5.83, 2.16, 47.87], [3.79, 4.97, 47.95], [7.83, 5.22, 47.64], [1.97, 2.12, 48.01], [6.09, 11.59, 48.05], [0.17, 1.11, 46.82], [3.42, 1.14, 46.4], [0.08, 4.54, 45.94], [3.18, 3.94, 45.9], [5.56, 2.78, 45.66], [1.9, 11.61, 45.0], [7.76, 2.4, 44.99], [3.79, 2.38, 45.0], [5.8, 4.95, 44.71], [2.03, 2.06, 44.3], [4.43, 0.8, 43.99], [7.36, 0.5, 43.74], [4.22, 3.42, 43.38], [7.21, 3.74, 43.12], [1.69, 5.02, 42.84], [5.76, 2.04, 42.29], [3.84, 5.35, 42.2], [7.77, 5.35, 42.2], [1.92, 2.76, 42.11], [6.0, 11.58, 41.56], [0.47, 1.06, 41.29], [3.46, 1.38, 41.02], [0.31, 4.32, 40.63], [3.28, 4.01, 40.36], [5.64, 2.73, 40.09], [1.84, 11.61, 39.53], [7.79, 2.4, 39.45], [3.86, 2.4, 39.45], [5.88, 4.98, 39.36], [2.08, 2.07, 38.8], [4.43, 0.79, 38.53], [7.41, 0.47, 38.27], [4.26, 3.42, 37.87], [7.24, 3.74, 37.61], [1.72, 5.02, 37.33], [5.8, 2.04, 36.78], [3.87, 5.35, 36.69], [7.81, 5.35, 36.69], [1.95, 2.76, 36.6], [6.03, 11.58, 36.05], [0.51, 1.06, 35.78], [3.49, 1.38, 35.51], [0.41, 4.27, 35.17], [3.4, 4.01, 34.84], [5.71, 2.67, 34.55], [1.86, 11.52, 33.93], [7.85, 2.39, 33.93], [3.92, 2.34, 33.91], [5.65, 4.98, 33.85], [2.12, 1.99, 33.3], [4.49, 0.76, 32.99], [7.46, 0.41, 32.63], [4.31, 3.42, 32.39], [7.54, 3.52, 31.83], [1.8, 5.01, 31.84], [5.8, 2.01, 31.21], [3.86, 5.22, 30.89], [7.84, 5.38, 31.53], [1.9, 2.58, 31.13], [6.01, 11.36, 30.39], [0.3, 1.06, 30.15], [3.75, 1.59, 30.18]], "largest_force_eV_per_A": 0.06}, "notes_on_the_results": {"warnings": ["The slab of Gd₃BiO₃ carries a field, by which its levels are put 0.35 eV higher at the interface than in its middle. The values are less sure for that.", "Alone, the slab of Gd₃BiO₃ has states deep in its gap, as a face that isn't fully reconstructed does. Its bare levels, the dipole and the work may therefore be far from a real surface's, and so may the line-up where the crystals hardly bond.", "Alone, the slab of Gd₃BiO₃ has rearranged, moving an atom of O by 1.3 Å. Its bare levels are that slab's, and the work is measured against it."]}, "run_times": ["structure search with the learned potential PET-MAD and D3 (252 atoms): 652 s on 16 vCPUs (AMD EPYC).", "r²SCAN+rVV10 potentials and edges of a bulk crystal in our DFT code (14 atoms): 13 s on 16 vCPUs (Intel Xeon).", "HSE06 band edges of a bulk crystal in our DFT code (14 atoms): 165 s on 16 vCPUs (Intel Xeon).", "r²SCAN+rVV10 potentials and edges of a bulk crystal in our DFT code (20 atoms): 10 s on 16 vCPUs (Intel Xeon).", "HSE06 band edges of a bulk crystal in our DFT code (20 atoms): 14 s on 60 vCPUs (Intel Xeon).", "r²SCAN+rVV10 relaxation of a slab in our DFT code, 5 runs (112 to 252 atoms): 939 to 9,688 s each on 16 vCPUs (Intel Xeon).", "r²SCAN+rVV10 single point of a slab in our DFT code, 2 runs (252 atoms): 3,305 to 5,645 s each on 60 vCPUs (Intel Xeon).", "r²SCAN+rVV10 single point of a slab in our DFT code (112 atoms): 587 s on 16 vCPUs (Intel Xeon).", "r²SCAN+rVV10 relaxation of a slab in our DFT code, 2 runs (140 atoms): 152 to 170 s each on 16 vCPUs (Intel Xeon).", "r²SCAN+rVV10 single point of a slab in our DFT code, 2 runs (140 atoms): 101 to 126 s each on 16 vCPUs (Intel Xeon)."]}